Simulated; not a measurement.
{"material": "P6₃/mmc PtSn(10-10) on Fm-3m CaF₂(111)", "family": "metals on semiconductors and insulators", "design": {"substrate": "CaF2", "film": "PtSn", "fit": 1}, "method": "One abrupt interface between two stoichiometric slabs in vacuum, at 0 K, with the film strained to the substrate. Indices are on the axes of each space group's standard setting. Each crystal was relaxed beforehand in r²SCAN+rVV10 in VASP. The learned potential PET-MAD ranked its faces and endings, and with D3 chose the arrangement, and but for magnetic metals and some other magnets set the film's thinning and inner displacements and each slab's far face, which DFT holds as they are. r²SCAN+rVV10 in our DFT code (PAW, 480 eV, dipole correction) relaxed up to 6 Å on each side of the interface, and the same atoms of each slab alone, for up to three pairs of endings. The values are those of the pair with the highest work of separation less the cost of its two cuts, which is the potential's less what the bare slabs gain in DFT. Band edges are those of the unstrained bulk crystals in HSE06, plus any spin–orbit shift from r²SCAN in VASP, lined up by the atoms' potentials in each slab's middle, and followed to the interface along any field there.", "check_against_measurements": {"summary": "The barriers were compared with published measurements on 249 pairs, whatever face was measured and with a pair's two barriers related by its measured gap, and were 0.45 eV off for electrons and 0.53 for holes (root mean square), with the largest misses on wide gaps. Their differences between two substrates under one metal beat predicting none, though for electrons only narrowly without the gaps of over 5 eV, but those between two metals on one substrate didn't: they were 0.44 eV off against 0.38, though 70% of those measured at 0.2 eV or more had the right sign. The works were compared with those of 62 pairs, mostly from liquid drops on ceramics or glass and then raised by 28% (the median by which the solid metals' calculated surface energies exceed their liquids' measured surface tensions), and were 0.76 J/m² too high on average, most of all on nitrides, SiC and diamond, and their differences were worse than predicting none (1.04 against 0.54 J/m²). The dipole is unchecked. Where two metals' barriers were calculated to differ by 0.65 eV or more, the measured difference was typically a third of that, so a ranking of metals is the calculation's, and may not hold in real contacts. The 25 electron barriers that were calculated at 0.6 eV or less, with 1.5 eV or more for holes, were 0.5 eV too low on average. About a fifth of the library was added after this comparison: most of its magnets, ordered alloys and semimetals, every crystal of over 24 atoms, and those with Pr, Nd or a noble gas. Eleven electron barriers with those metals, seven of them Cr's, were then 0.77 eV off, or 0.43 without Cr on BN, which was 2.2 eV too low. Three more were stopped unfinished.", "properties": {"electron barrier": {"bar": "missed, with an error in a change of substrate of 0.63 eV, against a bar of 0.40 and 1.31 for predicting no change", "least_change_taken_as_resolved": "0.65 eV"}, "hole barrier": {"bar": "missed, with an error in a change of substrate of 0.80 eV, against a bar of 0.40 and 1.71 for predicting no change", "least_change_taken_as_resolved": "0.8 eV"}}, "failed": {"a barrier's change between two metals on one substrate": "an error of 0.44 eV, against a bar of 0.40 and 0.38 for predicting no change", "work of separation": "an error in a change of 1.04 J/m², against a bar of 0.45 and 0.54 for predicting no change"}}, "known_limit": "Against measurements of liquid metals on crystals with a gap, this method's works of separation did worse than predicting no change. They are those of ideal, clean faces, and can be many times the measured ones, above all on diamond, SiC and nitrides. Our DFT code often warns that a k-mesh, which is shifted off Γ, lacks the crystal's symmetry. For 107 bulk crystals with that warning, the HSE06 gaps were within 0.1 eV of VASP's. Its effect on the slabs is untested.", "warnings": ["Nothing tests how far the two crystals would react in time, or whether this interface could be grown. Other faces, endings or oxygen contents can give very different values."], "substrate": {"formula": "CaF2", "space_group": "Fm-3m", "lattice_lengths_A": [5.427, 5.427, 5.427], "face": "(111)", "cells_in_the_ending": 1, "outer_planes_before_relaxing": "F, Ca at 0.8 Å, F at 1.6 Å", "on_the_relaxed_bare_face": "each element's outermost atom lies at a depth of 0.0 Å for F and 0.8 Å for Ca", "hse06_gap_eV": 9.49, "r2scan_rvv10_gap_without_spin_orbit_coupling_eV": 7.94, "spin_orbit_coupling_included": false, "bare_ionisation_energy_eV": 9.66, "bare_electron_affinity_eV": 0.16}, "film": {"formula": "PtSn", "space_group": "P6_3/mmc", "lattice_lengths_A": [4.128, 4.128, 5.466], "face": "(10-10)", "cells_in_the_ending": 1, "outer_planes_before_relaxing": "Sn, Pt₂ at 1.2 Å, Sn at 2.4 Å", "on_the_relaxed_bare_face": "each element's outermost atom lies at a depth of 0.0 Å for Sn and 1.1 Å for Pt", "note": "The lattice lengths are the unstrained crystal's, and the bare levels the strained film's.", "bare_work_function_eV": 4.52}, "fit": "4 cells of PtSn(10-10) on 7 of CaF₂(111), with [1-21-3] along [1-21], in 89.3 Å² and 190 atoms; the film is strained by +2.2% and −3.2% in the plane and +0.5% along its normal", "values": {"electron_barrier_eV": 3.58, "hole_barrier_eV": 5.92, "work_of_separation_J_per_m2": 0.28, "shortest_distance_across_A": 2.46, "interface_dipole_eV": 0.78}, "standard_errors": {}, "definitions": {"electron_barrier_eV": "The substrate's conduction edge less the Fermi level.", "hole_barrier_eV": "The Fermi level less the substrate's valence edge.", "work_of_separation_J_per_m2": "The energy to part the interface into two relaxed slabs, with the film still strained.", "shortest_distance_across_A": "The shortest distance between an atom of the substrate and one of the film.", "interface_dipole_eV": "How far joining raises the film's levels against the substrate's, from where a common vacuum level puts them."}, "search": ["the learned potential PET-MAD, with D3's dispersion, relaxed 32 placings, and has a work of separation of 0.46 J/m² for this one", "CaF₂ ends, before relaxing and in one cell of its face, in F, Ca at 0.8 Å, F at 1.6 Å", "PtSn ends, before relaxing and in one cell of its face, in Sn, Pt₂ at 1.2 Å, Sn at 2.4 Å"], "other_endings": [], "bonding": "shortest distance across 2.46 Å (Sn–F, the film's atom first); contacts within 1.17 times their covalent radii and 0.7 Å of both atoms' shortest: Sn–Ca 1.1 per nm² at 3.36 Å", "structure": {"cell_A": [[0.0, 6.647, 0.0], [-13.431, -3.323, 0.0], [0.0, 0.0, 46.08]], "symbols": "F Ca F F Ca F F Ca F F Ca F F Ca F F Ca F F Ca F F Ca F F Ca F F Ca F F Ca F F Ca F F Ca F F Ca F F Ca F F Ca F F Ca F F Ca F F Ca F F Ca F F Ca F F Ca F F Ca F F Ca F F Ca F F Ca F F Ca F F Ca F F Ca F F Ca F F Ca F F Ca F F Ca F F Ca F F Ca F F Ca F F Ca F F Ca F F Ca F F Ca F F Ca F F Ca F Sn Pt Pt Sn Sn Pt Pt Sn Sn Pt Pt Sn Sn Pt Pt Sn Sn Pt Pt Sn Sn Pt Pt Sn Sn Pt Pt Sn Sn Pt Pt Sn Sn Pt Pt Sn Sn Pt Pt Sn Sn Pt Pt Sn Sn Pt Pt Sn Sn Pt Pt Sn Sn Pt Pt Sn Sn Pt Pt Sn Sn Pt Pt Sn", "substrate_atoms": 126, "positions_from_the_learned_potential_A": [[-11.51, 0.0, 6.81], [-9.59, 1.11, 7.62], [-11.51, 2.22, 8.41], [-9.59, 1.11, 9.95], [-11.52, 2.21, 10.74], [-11.51, -0.0, 11.52], [-11.51, 2.22, 13.1], [-11.51, -0.0, 13.88], [-9.59, 1.11, 14.66], [-11.51, -0.0, 16.23], [-9.59, 1.11, 17.01], [-11.51, 2.22, 17.8], [-9.6, 1.09, 19.39], [-11.52, 2.2, 20.12], [-11.54, -0.01, 20.97], [-11.51, 2.2, 22.5], [-11.49, -0.03, 23.28], [-9.58, 1.09, 24.02], [-7.67, 0.0, 6.81], [-5.75, 1.11, 7.62], [-7.67, 2.22, 8.41], [-5.76, 1.11, 9.95], [-7.68, 2.21, 10.74], [-7.67, -0.0, 11.52], [-7.67, 2.22, 13.1], [-7.67, 0.0, 13.88], [-5.76, 1.11, 14.66], [-7.67, 0.0, 16.23], [-5.76, 1.11, 17.01], [-7.67, 2.22, 17.8], [-5.73, 1.11, 19.39], [-7.68, 2.21, 20.1], [-7.66, -0.02, 20.91], [-7.68, 2.2, 22.45], [-7.69, -0.02, 23.18], [-5.81, 1.12, 24.07], [-9.59, 3.33, 6.81], [-7.67, 4.43, 7.62], [-9.59, -1.11, 8.41], [-7.67, 4.43, 9.95], [-9.6, -1.11, 10.74], [-9.59, 3.32, 11.52], [-9.59, -1.11, 13.1], [-9.59, 3.32, 13.88], [-7.67, 4.43, 14.66], [-9.59, 3.32, 16.23], [-7.67, 4.43, 17.01], [-9.59, -1.11, 17.8], [-7.66, 4.42, 19.39], [-9.61, -1.13, 20.11], [-9.6, 3.3, 20.92], [-9.6, -1.13, 22.46], [-9.58, 3.31, 23.22], [-7.68, 4.42, 24.04], [-3.83, 0.0, 6.81], [-1.92, 1.11, 7.62], [-3.83, 2.22, 8.41], [-1.92, 1.11, 9.95], [-3.84, 2.21, 10.74], [-3.84, -0.0, 11.52], [-3.84, 2.22, 13.1], [-3.84, 0.0, 13.88], [-1.92, 1.11, 14.66], [-3.84, 0.0, 16.23], [-1.92, 1.11, 17.01], [-3.84, 2.22, 17.8], [-1.92, 1.13, 19.41], [-3.83, 2.23, 20.14], [-3.82, 0.04, 21.02], [-3.77, 2.26, 22.63], [-3.91, 0.06, 23.33], [-1.79, 1.21, 24.38], [-5.75, 3.33, 6.81], [-3.84, 4.43, 7.62], [-5.75, -1.11, 8.41], [-3.84, 4.43, 9.95], [-5.76, -1.11, 10.74], [-5.76, 3.32, 11.52], [-5.76, -1.11, 13.1], [-5.76, 3.32, 13.88], [-3.84, 4.43, 14.66], [-5.76, 3.32, 16.23], [-3.84, 4.43, 17.01], [-5.76, -1.11, 17.8], [-3.82, 4.45, 19.4], [-5.74, -1.11, 20.12], [-5.73, 3.31, 20.96], [-5.71, -1.12, 22.52], [-5.83, 3.3, 23.24], [-3.98, 4.44, 24.36], [-13.43, -3.32, 6.81], [-11.51, -2.22, 7.62], [-13.43, -1.11, 8.41], [-11.51, -2.22, 9.95], [-0.0, 2.21, 10.74], [-13.43, 3.32, 11.52], [-13.43, -1.11, 13.1], [0.0, 0.0, 13.88], [-11.51, -2.22, 14.66], [0.0, 0.0, 16.23], [-11.51, -2.22, 17.01], [-13.43, -1.11, 17.8], [-11.54, -2.23, 19.4], [-0.0, 2.22, 20.14], [-0.04, 6.62, 21.0], [-0.03, 2.19, 22.54], [-13.36, 3.3, 23.29], [-11.49, -2.24, 24.1], [-1.91, 3.33, 6.81], [-13.43, 1.11, 7.62], [-1.91, 5.54, 8.41], [-13.43, 1.11, 9.95], [-1.92, 5.54, 10.74], [-1.92, 3.32, 11.52], [-1.92, 5.54, 13.1], [-1.92, 3.32, 13.88], [-13.43, 1.11, 14.66], [-1.92, 3.32, 16.23], [0.0, 4.43, 17.01], [-1.92, 5.54, 17.8], [-0.02, 4.43, 19.4], [-1.92, 5.56, 20.14], [-1.92, 3.39, 21.02], [-1.99, 5.61, 22.69], [-1.85, 3.39, 23.31], [-13.39, 1.1, 24.11], [-7.88, 3.27, 39.27], [-10.41, 3.47, 38.19], [-8.7, -1.08, 38.2], [-9.55, 1.19, 37.06], [-9.55, -2.13, 35.85], [-8.72, 2.23, 34.67], [-7.03, 4.3, 34.67], [-7.87, -0.06, 33.49], [-7.87, 3.27, 32.28], [-10.39, 3.48, 31.11], [-8.72, -1.09, 31.11], [-9.55, 1.19, 29.95], [-9.56, -2.13, 28.73], [-8.71, 2.25, 27.61], [-7.05, 4.28, 27.57], [-7.89, -0.05, 26.59], [-1.16, 4.93, 39.27], [-3.69, 5.13, 38.19], [-1.98, 0.58, 38.2], [-2.84, 2.85, 37.06], [-2.83, -0.47, 35.85], [-2.0, 3.89, 34.67], [-0.32, 5.97, 34.67], [-1.16, 1.61, 33.49], [-1.16, 4.93, 32.28], [-3.68, 5.13, 31.1], [-1.99, 0.56, 31.1], [-2.83, 2.85, 29.93], [-2.83, -0.48, 28.72], [-1.97, 3.91, 27.55], [-0.31, 5.95, 27.56], [-1.2, 1.58, 26.59], [-11.23, -0.89, 39.27], [-0.34, 2.63, 38.19], [-12.06, 1.41, 38.2], [-12.91, -2.97, 37.06], [-12.91, 0.36, 35.85], [-12.07, -1.93, 34.67], [-10.39, 0.15, 34.67], [-11.23, 2.44, 33.49], [-11.23, -0.89, 32.28], [-0.32, 2.64, 31.1], [-12.08, 1.4, 31.11], [-12.9, -2.96, 29.92], [-12.91, 0.38, 28.73], [-12.05, -1.9, 27.56], [-10.41, 0.14, 27.62], [-11.22, 2.43, 26.53], [-4.52, 0.77, 39.27], [-7.05, 0.97, 38.19], [-5.34, 3.07, 38.2], [-6.2, -1.3, 37.06], [-6.19, 2.02, 35.85], [-5.36, -0.26, 34.67], [-3.67, 1.81, 34.67], [-4.52, 4.1, 33.49], [-4.51, 0.78, 32.28], [-7.03, 0.98, 31.12], [-5.35, 3.06, 31.1], [-6.2, -1.31, 29.93], [-6.21, 2.0, 28.73], [-5.35, -0.25, 27.58], [-3.7, 1.78, 27.57], [-4.48, 4.12, 26.6]], "relaxed_positions_A": [[-11.51, 0.0, 6.81], [-9.59, 1.11, 7.62], [-11.51, 2.22, 8.41], [-9.59, 1.11, 9.95], [-11.52, 2.21, 10.74], [-11.51, -0.0, 11.52], [-11.51, 2.22, 13.1], [-11.51, 0.0, 13.88], [-9.59, 1.11, 14.66], [-11.51, 0.0, 16.23], [-9.59, 1.11, 17.01], [-11.51, 2.22, 17.8], [-9.6, 1.1, 19.36], [-11.52, 2.21, 20.14], [-11.53, -0.01, 20.93], [-11.52, 2.21, 22.45], [-11.5, -0.01, 23.28], [-9.58, 1.09, 23.93], [-7.67, 0.0, 6.81], [-5.75, 1.11, 7.62], [-7.67, 2.22, 8.41], [-5.76, 1.11, 9.95], [-7.68, 2.21, 10.74], [-7.67, -0.0, 11.52], [-7.67, 2.22, 13.1], [-7.67, 0.0, 13.88], [-5.76, 1.11, 14.66], [-7.67, 0.0, 16.23], [-5.76, 1.11, 17.01], [-7.67, 2.22, 17.8], [-5.74, 1.11, 19.36], [-7.68, 2.21, 20.12], [-7.66, -0.02, 20.88], [-7.68, 2.2, 22.41], [-7.68, -0.02, 23.2], [-5.78, 1.12, 23.98], [-9.59, 3.33, 6.81], [-7.67, 4.43, 7.62], [-9.59, -1.11, 8.41], [-7.67, 4.43, 9.95], [-9.6, -1.11, 10.74], [-9.59, 3.32, 11.52], [-9.59, -1.11, 13.1], [-9.59, 3.32, 13.88], [-7.67, 4.43, 14.66], [-9.59, 3.32, 16.23], [-7.67, 4.43, 17.01], [-9.59, -1.11, 17.8], [-7.66, 4.42, 19.36], [-9.6, -1.12, 20.13], [-9.6, 3.31, 20.89], [-9.6, -1.12, 22.43], [-9.59, 3.32, 23.24], [-7.68, 4.41, 23.95], [-3.83, 0.0, 6.81], [-1.92, 1.11, 7.62], [-3.83, 2.22, 8.41], [-1.92, 1.11, 9.95], [-3.84, 2.21, 10.74], [-3.84, -0.0, 11.52], [-3.84, 2.22, 13.1], [-3.84, 0.0, 13.88], [-1.92, 1.11, 14.66], [-3.84, 0.0, 16.23], [-1.92, 1.11, 17.01], [-3.84, 2.22, 17.8], [-1.92, 1.13, 19.37], [-3.83, 2.23, 20.16], [-3.83, 0.04, 20.97], [-3.78, 2.26, 22.55], [-3.88, 0.05, 23.34], [-1.86, 1.16, 24.25], [-5.75, 3.33, 6.81], [-3.84, 4.43, 7.62], [-5.75, -1.11, 8.41], [-3.84, 4.43, 9.95], [-5.76, -1.11, 10.74], [-5.76, 3.32, 11.52], [-5.76, -1.11, 13.1], [-5.76, 3.32, 13.88], [-3.84, 4.43, 14.66], [-5.76, 3.32, 16.23], [-3.84, 4.43, 17.01], [-5.76, -1.11, 17.8], [-3.83, 4.45, 19.37], [-5.74, -1.1, 20.14], [-5.73, 3.31, 20.92], [-5.7, -1.13, 22.48], [-5.82, 3.3, 23.24], [-3.92, 4.44, 24.25], [-13.43, -3.32, 6.81], [-11.51, -2.22, 7.62], [-13.43, -1.11, 8.41], [-11.51, -2.22, 9.95], [-0.0, 2.21, 10.74], [-13.43, 3.32, 11.52], [-13.43, -1.11, 13.1], [0.0, 0.0, 13.88], [-11.51, -2.22, 14.66], [0.0, 0.0, 16.23], [-11.51, -2.22, 17.01], [-13.43, -1.11, 17.8], [-11.53, -2.22, 19.36], [-0.01, 2.22, 20.16], [-0.03, 6.63, 20.95], [-0.05, 2.19, 22.49], [-13.39, 3.3, 23.29], [-11.51, -2.21, 23.99], [-1.91, 3.33, 6.81], [-13.43, 1.11, 7.62], [-1.91, 5.54, 8.41], [-13.43, 1.11, 9.95], [-1.92, 5.54, 10.74], [-1.92, 3.32, 11.52], [-1.92, 5.54, 13.1], [-1.92, 3.32, 13.88], [-13.43, 1.11, 14.66], [-1.92, 3.32, 16.23], [0.0, 4.43, 17.01], [-1.92, 5.54, 17.8], [-0.02, 4.43, 19.36], [-1.93, 5.56, 20.16], [-1.92, 3.37, 20.97], [-1.98, 5.59, 22.58], [-1.88, 3.38, 23.31], [-13.41, 1.1, 24.0], [-7.87, 3.25, 39.25], [-10.41, 3.45, 38.17], [-8.7, -1.1, 38.18], [-9.55, 1.18, 37.04], [-9.55, -2.14, 35.83], [-8.71, 2.22, 34.65], [-7.03, 4.29, 34.65], [-7.87, -0.07, 33.47], [-7.87, 3.26, 32.26], [-10.38, 3.47, 31.09], [-8.72, -1.11, 31.09], [-9.55, 1.18, 29.95], [-9.55, -2.14, 28.69], [-8.71, 2.23, 27.62], [-7.05, 4.29, 27.6], [-7.88, -0.06, 26.55], [-1.16, 4.92, 39.25], [-3.69, 5.12, 38.17], [-1.98, 0.57, 38.18], [-2.84, 2.84, 37.04], [-2.83, -0.48, 35.83], [-2.0, 3.88, 34.65], [-0.31, 5.96, 34.65], [-1.15, 1.6, 33.47], [-1.15, 4.92, 32.26], [-3.67, 5.13, 31.07], [-1.99, 0.55, 31.07], [-2.83, 2.84, 29.92], [-2.82, -0.49, 28.67], [-1.98, 3.9, 27.54], [-0.3, 5.94, 27.55], [-1.16, 1.59, 26.6], [-11.23, -0.9, 39.25], [-0.33, 2.62, 38.17], [-12.05, 1.4, 38.18], [-12.91, -2.98, 37.04], [-12.9, 0.35, 35.83], [-12.07, -1.94, 34.65], [-10.39, 0.14, 34.65], [-11.23, 2.43, 33.47], [-11.23, -0.9, 32.26], [-0.32, 2.64, 31.07], [-12.08, 1.38, 31.1], [-12.9, -2.98, 29.92], [-12.9, 0.36, 28.68], [-12.03, -1.94, 27.59], [-10.4, 0.13, 27.63], [-11.22, 2.4, 26.51], [-4.51, 0.76, 39.25], [-7.05, 0.96, 38.17], [-5.34, 3.06, 38.18], [-6.19, -1.32, 37.04], [-6.19, 2.01, 35.83], [-5.35, -0.28, 34.65], [-3.67, 1.8, 34.65], [-4.51, 4.09, 33.47], [-4.51, 0.76, 32.26], [-7.02, 0.97, 31.1], [-5.35, 3.04, 31.07], [-6.2, -1.31, 29.93], [-6.21, 1.99, 28.68], [-5.35, -0.27, 27.57], [-3.68, 1.78, 27.56], [-4.5, 4.09, 26.61]], "largest_force_eV_per_A": 0.042}, "run_times": ["structure search with the learned potential PET-MAD and D3 (190 atoms): 273 s on 16 vCPUs (AMD EPYC).", "r²SCAN+rVV10 potentials and edges of a bulk crystal in our DFT code (3 atoms): 9 s on 16 vCPUs (Intel Xeon).", "HSE06 band edges of a bulk crystal in our DFT code (3 atoms): 5 s on 16 vCPUs (Intel Xeon).", "r²SCAN+rVV10 relaxation of a slab in our DFT code, 3 runs (64 to 190 atoms): 101 to 1,321 s each on 16 vCPUs (AMD EPYC).", "r²SCAN+rVV10 single point of a slab in our DFT code (190 atoms): 382 s on 60 vCPUs (AMD EPYC).", "r²SCAN+rVV10 single point of a slab in our DFT code, 2 runs (64 to 126 atoms): 116 to 241 s each on 16 vCPUs (AMD EPYC)."]}